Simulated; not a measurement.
{"material": "Fm-3m RbH(100) on P4₂/mnm GeO₂(100)", "family": "junctions of semiconductors and insulators", "design": {"substrate": "GeO2", "film": "RbH", "fit": 1}, "method": "One abrupt interface between two stoichiometric slabs in vacuum, at 0 K, with the film strained to the substrate. Indices are on the axes of each space group's standard setting. Each crystal was relaxed beforehand in r²SCAN+rVV10 in VASP. The learned potential PET-MAD ranked its faces and endings, and with D3 chose the arrangement, and but for magnetic metals and some other magnets set the film's thinning and inner displacements and each slab's far face, which DFT holds as they are. r²SCAN+rVV10 in our DFT code (PAW, 480 eV, dipole correction) relaxed up to 6 Å on each side of the interface, and the same atoms of each slab alone, for up to three pairs of endings. The values are those of the pair with the highest work of separation less the cost of its two cuts, which is the potential's less what the bare slabs gain in DFT. Band edges are those of the unstrained bulk crystals in HSE06, plus any spin–orbit shift from r²SCAN in VASP, lined up by the atoms' potentials in each slab's middle, and followed to the interface along any field there.", "check_against_measurements": {"summary": "The valence offsets were compared with published measurements on 103 pairs, whatever face was measured, and the conduction offsets on 40, many of them derived from measured gaps. They were 0.91 and 0.93 eV off (root mean square). Half of the valence offsets were within 0.38 eV, but 19 missed by over 1 eV, and the worst by 3.9 eV. Sorted afterwards, those with a face that is said to be made neutral by a partly filled plane, or with a warning of a field, did no better than predicting no change, and those with a gap of over 6 eV were about 1.2 eV off. The work and the dipole are unchecked. About a fifth of the library was added after this comparison: most of its magnets, ordered alloys and semimetals, every crystal of over 24 atoms, and those with Pr, Nd or a noble gas.", "properties": {"valence offset": {"bar": "missed, with a mean error in a change of 0.92 eV, against a bar of 0.35 and 1.76 for predicting no change", "least_change_taken_as_resolved": "0.95 eV"}, "conduction offset": {"bar": "missed, with a mean error in a change of 0.70 eV, against a bar of 0.35 and 1.42 for predicting no change", "least_change_taken_as_resolved": "0.95 eV"}}}, "known_limit": "Our DFT code often warns that a k-mesh, which is shifted off Γ, lacks the crystal's symmetry. For 107 bulk crystals with that warning, the HSE06 gaps were within 0.1 eV of VASP's. Its effect on the slabs is untested.", "warnings": ["Nothing tests how far the two crystals would react in time, or whether this interface could be grown. Other faces, endings or oxygen contents can give very different values."], "caution": "Some of these results are doubtful; see the notes after them.", "substrate": {"formula": "GeO2", "space_group": "P4_2/mnm", "lattice_lengths_A": [4.4, 4.4, 2.875], "face": "(100)", "cells_in_the_ending": 1, "outer_planes_before_relaxing": "O, Ge at 0.9 Å, O at 1.7 Å, O at 2.2 Å", "on_the_relaxed_bare_face": "each element's outermost atom lies at a depth of 0.0 Å for O and 1.0 Å for Ge", "hse06_gap_eV": 3.75, "r2scan_rvv10_gap_without_spin_orbit_coupling_eV": 2.51, "spin_orbit_coupling_included": true, "bare_ionisation_energy_eV": 9.57, "bare_electron_affinity_eV": 5.82}, "film": {"formula": "RbH", "space_group": "Fm-3m", "lattice_lengths_A": [5.961, 5.961, 5.961], "face": "(100)", "cells_in_the_ending": 1, "outer_planes_before_relaxing": "RbH, RbH at 3.0 Å", "on_the_relaxed_bare_face": "each element's outermost atom lies at a depth of 0.0 Å for Rb and 0.1 Å for H", "note": "The lattice lengths are the unstrained crystal's, and the bare levels the strained film's.", "hse06_gap_eV": 3.9, "r2scan_rvv10_gap_without_spin_orbit_coupling_eV": 3.24, "spin_orbit_coupling_included": true, "bare_ionisation_energy_eV": 3.84, "bare_electron_affinity_eV": -0.06}, "fit": "3 cells of RbH(100) on 4 of GeO₂(100), with [001] along [001], in 50.6 Å² and 138 atoms; the film is strained by −1.6% and −3.5% in the plane and +0.5% along its normal", "values": {"valence_offset_eV": 3.65, "conduction_offset_eV": 3.8, "work_of_separation_J_per_m2": 0.34, "shortest_distance_across_A": 3.09, "interface_dipole_eV": -2.09, "alignment": "staggered (type II), with the lower conduction edge in GeO₂ and the higher valence edge in RbH"}, "standard_errors": {"valence_offset_eV": 0.2, "conduction_offset_eV": 0.2, "interface_dipole_eV": 0.2}, "definitions": {"valence_offset_eV": "The film's valence edge less the substrate's.", "conduction_offset_eV": "The film's conduction edge less the substrate's.", "work_of_separation_J_per_m2": "The energy to part the interface into two relaxed slabs, with the film still strained.", "shortest_distance_across_A": "The shortest distance between an atom of the substrate and one of the film.", "interface_dipole_eV": "How far joining raises the film's levels against the substrate's, from where a common vacuum level puts them.", "standard_errors": "Rough allowances for tied endings, a field in a slab, charge in r²SCAN's bands or a semimetal's gap on the k-mesh. They aren't statistical, and leave out the method's own error."}, "search": ["the learned potential PET-MAD, with D3's dispersion, relaxed 32 placings, and has a work of separation of 0.65 J/m² for this one", "GeO₂ ends, before relaxing and in one cell of its face, in O, Ge at 0.9 Å, O at 1.7 Å, O at 2.2 Å", "RbH ends, before relaxing and in one cell of its face, in RbH, RbH at 3.0 Å"], "other_endings": [], "bonding": "shortest distance across 3.09 Å (Rb–O, the film's atom first); contacts within 1.17 times their covalent radii and 0.7 Å of both atoms' shortest: Rb–O 7.9 per nm² at 3.09–3.20 Å, Rb–Ge 4.0 per nm² at 3.78–3.90 Å", "structure": {"cell_A": [[-5.751, 0.0, 0.0], [-2.875, -8.799, 0.0], [0.0, 0.0, 51.84]], "symbols": "O Ge O O Ge O O Ge O O Ge O O Ge O O Ge O O Ge O O Ge O O Ge O O Ge O O Ge O O Ge O O Ge O O Ge O O Ge O O Ge O O Ge O O Ge O O Ge O O Ge O O Ge O O Ge O O Ge O O Ge O O Ge O O Ge O O Ge O O Ge O O Ge O O Ge O O Ge O O Ge O Rb H Rb H Rb H Rb H Rb H Rb H Rb H Rb H Rb H Rb H Rb H Rb H Rb H Rb H Rb H Rb H Rb H Rb H Rb H Rb H Rb H", "substrate_atoms": 96, "positions_from_the_learned_potential_A": [[-5.75, -2.8, 6.7], [-4.31, -2.27, 7.67], [-5.75, -1.2, 8.44], [-4.31, -3.48, 9.06], [-5.75, -4.4, 9.87], [-4.31, -0.85, 10.71], [-5.75, -3.05, 11.22], [-4.31, -2.2, 12.07], [-5.75, -1.34, 12.93], [-4.31, -3.54, 13.42], [-5.75, -4.4, 14.27], [-4.31, -0.86, 15.13], [-5.75, -3.06, 15.62], [-4.31, -2.2, 16.47], [-5.75, -1.34, 17.33], [-4.31, -3.54, 17.82], [-5.75, -4.4, 18.67], [-4.31, -0.84, 19.56], [-5.75, -3.06, 20.06], [-4.31, -2.19, 20.87], [-5.75, -1.29, 21.74], [-4.31, -3.39, 22.33], [-5.75, -4.46, 23.05], [-4.31, -0.54, 24.1], [-2.88, -2.8, 6.7], [-1.44, -2.27, 7.67], [-2.88, -1.2, 8.44], [-1.44, -3.48, 9.06], [-2.88, -4.4, 9.87], [-1.44, -0.85, 10.71], [-2.88, -3.05, 11.22], [-1.44, -2.2, 12.07], [-2.88, -1.34, 12.93], [-1.44, -3.54, 13.42], [-2.88, -4.4, 14.27], [-1.44, -0.86, 15.13], [-2.88, -3.06, 15.62], [-1.44, -2.2, 16.47], [-2.88, -1.34, 17.33], [-1.44, -3.54, 17.82], [-2.88, -4.4, 18.67], [-1.44, -0.84, 19.56], [-2.88, -3.06, 20.06], [-1.44, -2.19, 20.87], [-2.88, -1.29, 21.74], [-1.44, -3.39, 22.33], [-2.87, -4.46, 23.07], [-1.44, -0.53, 24.1], [-5.75, -7.2, 6.7], [-4.31, -6.67, 7.67], [-5.75, -5.6, 8.44], [-4.31, -7.88, 9.06], [-5.75, -8.8, 9.87], [-4.31, -5.25, 10.71], [-5.75, -7.45, 11.22], [-4.31, -6.6, 12.07], [-5.75, -5.74, 12.93], [-4.31, -7.94, 13.42], [-2.88, 0.0, 14.27], [-4.31, -5.26, 15.13], [-5.75, -7.46, 15.62], [-4.31, -6.6, 16.47], [-5.75, -5.74, 17.33], [-4.31, -7.94, 17.82], [-2.88, 0.0, 18.67], [-4.31, -5.24, 19.56], [-5.75, -7.45, 20.06], [-4.31, -6.59, 20.86], [-5.75, -5.69, 21.73], [-4.31, -7.79, 22.32], [-2.87, -0.04, 23.06], [-4.32, -4.97, 24.09], [-2.88, -7.2, 6.7], [-7.19, -6.67, 7.67], [-2.88, -5.6, 8.44], [-7.19, -7.88, 9.06], [-2.88, -8.8, 9.87], [-7.19, -5.25, 10.71], [-2.88, -7.45, 11.22], [-7.19, -6.6, 12.07], [-2.88, -5.74, 12.93], [-7.19, -7.94, 13.42], [0.0, 0.0, 14.27], [-7.19, -5.26, 15.13], [-2.88, -7.46, 15.62], [-7.19, -6.6, 16.47], [-2.88, -5.74, 17.33], [-7.19, -7.94, 17.82], [0.0, 0.0, 18.67], [-7.19, -5.24, 19.56], [-2.87, -7.45, 20.06], [-7.19, -6.59, 20.86], [-2.87, -5.68, 21.74], [-7.19, -7.79, 22.32], [-5.75, -0.07, 23.07], [-7.18, -4.96, 24.09], [-2.84, -7.18, 45.14], [-5.72, -7.18, 45.06], [-5.71, -7.17, 42.14], [-2.84, -7.17, 42.16], [-2.84, -7.17, 39.15], [-5.72, -7.17, 39.15], [-5.72, -7.17, 36.15], [-2.84, -7.17, 36.15], [-2.84, -7.17, 33.16], [-5.72, -7.17, 33.16], [-5.75, -7.12, 29.91], [-2.88, -7.09, 30.41], [-2.88, -7.08, 26.43], [-5.76, -7.18, 27.1], [-2.84, -1.31, 45.14], [-5.72, -1.32, 45.06], [-5.71, -1.3, 42.14], [-2.84, -1.31, 42.16], [-2.84, -1.31, 39.15], [-5.72, -1.31, 39.15], [-5.72, -1.31, 36.15], [-2.84, -1.31, 36.15], [-2.84, -1.31, 33.16], [-5.72, -1.31, 33.16], [-5.75, -1.21, 30.03], [-2.88, -1.23, 30.36], [-2.88, -1.28, 26.69], [-5.76, -1.27, 27.31], [-5.72, -4.24, 45.14], [-2.85, -4.25, 45.06], [-2.83, -4.23, 42.14], [-5.71, -4.24, 42.16], [-5.72, -4.24, 39.15], [-2.84, -4.24, 39.15], [-2.84, -4.24, 36.15], [-5.72, -4.24, 36.15], [-5.72, -4.24, 33.16], [-2.84, -4.24, 33.16], [-2.87, -4.17, 30.05], [-5.76, -4.17, 30.31], [-5.76, -4.23, 26.82], [-2.88, -4.23, 27.31]], "relaxed_positions_A": [[-5.75, -2.8, 6.7], [-4.31, -2.27, 7.67], [-5.75, -1.2, 8.44], [-4.31, -3.48, 9.06], [-5.75, -4.4, 9.87], [-4.31, -0.85, 10.71], [-5.75, -3.05, 11.22], [-4.31, -2.2, 12.07], [-5.75, -1.34, 12.93], [-4.31, -3.54, 13.42], [-5.75, -4.4, 14.27], [-4.31, -0.86, 15.13], [-5.75, -3.06, 15.62], [-4.31, -2.2, 16.47], [-5.75, -1.34, 17.33], [-4.31, -3.54, 17.82], [-5.75, -4.4, 18.67], [-4.31, -0.86, 19.53], [-5.75, -3.06, 20.05], [-4.31, -2.2, 20.88], [-5.75, -1.29, 21.72], [-4.31, -3.4, 22.32], [-5.75, -4.47, 23.07], [-4.31, -0.57, 24.09], [-2.88, -2.8, 6.7], [-1.44, -2.27, 7.67], [-2.88, -1.2, 8.44], [-1.44, -3.48, 9.06], [-2.88, -4.4, 9.87], [-1.44, -0.85, 10.71], [-2.88, -3.05, 11.22], [-1.44, -2.2, 12.07], [-2.88, -1.34, 12.93], [-1.44, -3.54, 13.42], [-2.88, -4.4, 14.27], [-1.44, -0.86, 15.13], [-2.88, -3.06, 15.62], [-1.44, -2.2, 16.47], [-2.88, -1.34, 17.33], [-1.44, -3.54, 17.82], [-2.88, -4.4, 18.67], [-1.44, -0.85, 19.54], [-2.87, -3.06, 20.04], [-1.44, -2.2, 20.88], [-2.87, -1.28, 21.72], [-1.44, -3.4, 22.32], [-2.87, -4.47, 23.09], [-1.44, -0.57, 24.09], [-5.75, -7.2, 6.7], [-4.31, -6.67, 7.67], [-5.75, -5.6, 8.44], [-4.31, -7.88, 9.06], [-5.75, -8.8, 9.87], [-4.31, -5.25, 10.71], [-5.75, -7.45, 11.22], [-4.31, -6.6, 12.07], [-5.75, -5.74, 12.93], [-4.31, -7.94, 13.42], [-2.88, 0.0, 14.27], [-4.31, -5.26, 15.13], [-5.75, -7.46, 15.62], [-4.31, -6.6, 16.47], [-5.75, -5.74, 17.33], [-4.31, -7.94, 17.82], [-2.88, 0.0, 18.67], [-4.31, -5.25, 19.53], [-5.75, -7.46, 20.04], [-4.31, -6.6, 20.87], [-5.75, -5.69, 21.71], [-4.31, -7.8, 22.31], [-2.87, -0.05, 23.07], [-4.32, -5.0, 24.09], [-2.88, -7.2, 6.7], [-7.19, -6.67, 7.67], [-2.88, -5.6, 8.44], [-7.19, -7.88, 9.06], [-2.88, -8.8, 9.87], [-7.19, -5.25, 10.71], [-2.88, -7.45, 11.22], [-7.19, -6.6, 12.07], [-2.88, -5.74, 12.93], [-7.19, -7.94, 13.42], [0.0, 0.0, 14.27], [-7.19, -5.26, 15.13], [-2.88, -7.46, 15.62], [-7.19, -6.6, 16.47], [-2.88, -5.74, 17.33], [-7.19, -7.94, 17.82], [0.0, 0.0, 18.67], [-7.19, -5.25, 19.53], [-2.88, -7.46, 20.04], [-7.19, -6.6, 20.87], [-2.87, -5.68, 21.72], [-7.19, -7.8, 22.31], [-5.75, -0.08, 23.08], [-7.18, -5.0, 24.09], [-2.87, -7.11, 45.0], [-5.75, -7.12, 44.92], [-5.74, -7.1, 42.0], [-2.87, -7.11, 42.02], [-2.87, -7.11, 39.01], [-5.75, -7.11, 39.01], [-5.75, -7.11, 36.01], [-2.87, -7.11, 36.01], [-2.87, -7.11, 33.02], [-5.75, -7.11, 33.02], [-5.75, -7.13, 29.92], [-2.87, -7.11, 30.05], [-2.88, -7.06, 26.53], [-5.75, -7.14, 27.01], [-2.87, -1.25, 45.0], [-5.75, -1.25, 44.92], [-5.74, -1.24, 42.0], [-2.87, -1.25, 42.02], [-2.87, -1.25, 39.01], [-5.75, -1.25, 39.01], [-5.75, -1.25, 36.01], [-2.87, -1.25, 36.01], [-2.87, -1.25, 33.02], [-5.75, -1.25, 33.02], [-5.75, -1.24, 30.0], [-2.87, -1.25, 30.08], [-2.88, -1.25, 26.74], [-5.75, -1.25, 27.18], [-5.75, -4.18, 45.0], [-2.88, -4.19, 44.92], [-2.86, -4.17, 42.0], [-5.75, -4.18, 42.02], [-5.75, -4.18, 39.01], [-2.87, -4.18, 39.01], [-2.87, -4.18, 36.01], [-5.75, -4.18, 36.01], [-5.75, -4.18, 33.02], [-2.87, -4.18, 33.02], [-2.87, -4.18, 30.01], [-5.75, -4.2, 30.04], [-5.75, -4.23, 26.84], [-2.88, -4.17, 27.16]], "largest_force_eV_per_A": 0.033}, "notes_on_the_results": {"warnings": ["The slab of GeO₂ carries a field, by which its levels are put 0.20 eV lower at the interface than in its middle. The values are less sure for that.", "In r²SCAN's narrower gaps the two crystals' bands overlap, so charge that passes between them may make the offsets too small."]}, "run_times": ["structure search with the learned potential PET-MAD and D3 (138 atoms): 362 s on 16 vCPUs (AMD EPYC).", "r²SCAN+rVV10 potentials and edges of a bulk crystal in our DFT code, 2 runs (2 to 6 atoms): 4 to 5 s each on 16 vCPUs (AMD EPYC).", "HSE06 band edges of a bulk crystal in our DFT code, 2 runs (2 to 6 atoms): 5 s each on 16 vCPUs (AMD EPYC).", "r²SCAN+rVV10 relaxation of a slab in our DFT code, 3 runs (42 to 138 atoms): 39 to 390 s each on 16 vCPUs (Intel Xeon).", "r²SCAN+rVV10 single point of a slab in our DFT code, 3 runs (42 to 138 atoms): 27 to 228 s each on 16 vCPUs (Intel Xeon)."]}